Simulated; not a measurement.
{"formula": "Ca8Bi3Sb3", "space_group": "C2", "property": "plasma frequency and Fermi velocity", "method": {"name": "r²SCAN+rVV10", "program": "The DFT code and BoltzTraP2 26.3.1", "known_error": "In our tests on 28 metals, its plasma frequencies missed the measured ones by 13% in the median and were mostly too high, most of all in the magnets Fe and FeSn, at 1.7 and 2.6 times the measured."}, "notes": ["BoltzTraP2 interpolated the bands from 366 irreducible k-points. The sums over the Fermi surface are at 300 K, without spin–orbit coupling. The plasma frequency is Drude's, unscreened. All electrons are taken to have one mean free path λ, which isn't calculated. Correlations that make electrons heavier are left out."], "caution": "The crystal's structure or ground state is in some doubt; see the notes after the results.", "values": {"plasma_frequency_eV": 1.9, "rms_fermi_velocity_1e5_m_per_s": 2.48, "resistivity_times_mean_free_path_1e-16_ohm_m2": 38.8, "lowest_plasma_frequency_eV": 1.78, "highest_plasma_frequency_eV": 2.0, "resistivity_times_mean_free_path_along_best_axis_1e-16_ohm_m2": 34.0, "resistivity_times_mean_free_path_along_worst_axis_1e-16_ohm_m2": 45.4}, "structure": {"cell": {"a": 13.419, "b": 9.494, "c": 9.485, "beta": 134.61}, "sites": [["Ca", "4c", 0.0762, 0, 0.2574], ["Ca", "4c", 0.0777, 0.6471, 0.4029], ["Ca", "4c", 0.1699, 0.2442, 0.7416], ["Ca", "4c", 0.177, 0.3925, 0.1054], ["Bi", "2a", 0, 0.7001, 0], ["Bi", "4c", 0.249, 0.5681, 0.8769], ["Sb", "2b", 0, 0.9428, 0.5], ["Sb", "4c", 0.1241, 0.3235, 0.3746]], "relaxed_in": "r²SCAN+rVV10", "starting_structure": "a guess, made by putting other elements into another crystal's structure, and relaxing or resizing it with learned potentials"}, "ground_state": {"method": "r²SCAN+rVV10", "program": "dft", "energy_above_hull_meV_per_atom": 15, "magnetic_order": "none"}, "notes_on_the_results": {"notes": ["The plasma frequency is 2.00 eV at 8° from a, 1.90 along b and 1.78 at 8° from the normal to the ab plane, with a root mean square of 1.90. On their own k-mesh, these sums have 0.69 states per eV and atom at the Fermi level.", "The resistivity times λ is 34.0 × 10⁻¹⁶ Ω m² at 7° from a, 38.6 along b and 45.4 at 7° from the normal to the ab plane, with a harmonic mean of 38.8.", "The remaining notes are on the crystal's structure and ground state.", "Spin–orbit coupling takes the ground state's density of states at the Fermi level from 0.66 to 0.43 per eV per atom. So large a change may come from a sharp peak, and is then unreliable."]}, "run_times": {"this_property": ["r²SCAN+rVV10 single point with band energies, 5 runs (14 atoms, 105 k-points): from 31 s (bands at 57 k-points) to 1.9 min (bands at 366 k-points) on 16 vCPUs (AMD EPYC), summing to 6.2 min.", "BoltzTraP2, band interpolation and Boltzmann transport, 3 runs (14 atoms, 6 bands): from 2 s (57 irreducible k-points) to 3 s (366 irreducible k-points) on 4 vCPUs (Intel Xeon), summing to 7 s.", "Together these used 99 vCPU-minutes."]}}